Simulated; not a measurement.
{"formula": "FeAt3O9", "space_group": "P6_3", "property": "orbital make-up of the electronic states", "method": {"name": "r²SCAN, with Löwdin's projections of the states", "program": "our DFT code", "known_error": "In our tests on 61 crystals, our DFT code and VASP agreed within 0.05 eV on a centre and 1 point on a share nine times in ten, but another choice of orbitals often changes a share by 10 to 60% of itself, and typically moves a centre by 0.1 eV, or by 0.3 for an early metal's d and 0.7 for a metal's p."}, "notes": ["Our DFT code projects the states on free atoms' orbitals, made orthogonal by Löwdin's method, and our own script averages over energy, so counts and shares are approximate.", "A shell's centre is the mean energy of the middle 80% of its filled states, over all its element's atoms, and its marks are the means around their 10% and 90% points. Its count includes its share of the bonds, so a formally empty shell has one too.", "What a shell has below the lowest energy that is counted, as in the 2s bands of N, O and F, is left out, so its count can be short.", "Energies are from the valence-band top, and states are counted down to −12 eV. A shell may have gaps between its marks, so its centre is a mean and needn't be a level. Weight in a distant band can pull a mark far out, and the centre too.", "The shares of the highest filled and the lowest empty state are means over any states that are degenerate with them. Those within 0.3 eV can differ, since a flatter band nearby can outweigh that state.", "The rest of the states lies in shells that aren't named, such as most elements' outer s, or in no orbital, as between the atoms. Most metals' empty p shells aren't projected on, so their neighbours' counts and shares take in part of that weight.", "These states are calculated without spin–orbit coupling, which would split At 6p.", "The remaining notes are on the crystal's structure and ground state.", "Nearly all the compounds of At from which the hull is built are copies of like elements' compounds, so a missing competing phase is likelier than usual.", "Spin–orbit coupling, left out unless a result names it, is strong in At. In our r²SCAN tests it raised four astatides' formation energies by 0.2 eV per At atom, lowered KAtF₄'s by as much, and narrowed the astatides' gaps by up to 0.9 eV.", "With spin–orbit coupling a gap in r²SCAN is usually too narrow, so it needn't be nearer the real one than the gap without.", "r²SCAN can choose the wrong magnetic order, or give one to a crystal that really has none."], "caution": "The crystal's structure or ground state is in some doubt; see the notes after the results.", "structure": {"cell": {"a": 9.064, "c": 5.136}, "sites": [["Fe", "2b", "1/3", "2/3", 0], ["At", "6c", 0.0315, 0.3416, 0.4238], ["O", "6c", 0.0862, 0.2277, 0.1513], ["O", "6c", 0.1228, 0.5638, 0.2202], ["O", "6c", 0.1924, 0.7254, 0.7663]], "relaxed_in": "r²SCAN", "starting_structure": "a guess, made by putting other elements into another crystal's structure, with its cell estimated from like compounds, by learned potentials and a fit to DFT's volumes"}, "values": {"filled_shells": {"Fe 3d": {"electrons_per_atom": 5.7, "centre_eV": -4.25, "lower_mark_eV": -6.4, "upper_mark_eV": -1.0}, "At 6p": {"electrons_per_atom": 2.0, "centre_eV": -5.62, "lower_mark_eV": -7.0, "upper_mark_eV": -2.9}, "O 2p": {"electrons_per_atom": 4.9, "centre_eV": -2.94, "lower_mark_eV": -6.1, "upper_mark_eV": -1.1}}, "shares_within_0.3_eV_of_the_valence_band_top_percent": {"O 2p": 68, "Fe 3d": 24, "At 6p": 2, "the rest": 6}, "shares_within_0.3_eV_of_the_conduction_band_bottom_percent": {"Fe 3d": 82, "O 2p": 10, "At 6p": 6, "the rest": 2}, "shares_of_the_highest_filled_state_percent": {"O 2p": 71, "Fe 3d": 23, "At 6p": 1, "the rest": 5}, "shares_of_the_lowest_empty_state_percent": {"Fe 3d": 83, "O 2p": 8, "At 6p": 7, "the rest": 2}}, "ground_state": {"method": "r²SCAN", "program": "our DFT code", "energy_above_hull_meV_per_atom": 7, "magnetic_order": "antiferromagnetic"}, "notes_on_the_results": {"notes": ["The remaining notes are on the crystal's structure and ground state.", "The ground state's band edges weren't searched for again with spin–orbit coupling, so its gap with that may be too wide.", "Without a U, the gap in r²SCAN of a compound with moments on an open d shell can be several times too narrow."]}, "run_times": {"this_property": ["Our DFT code, r²SCAN single point with density of states (26 atoms, 80 k-points, 539-point k-mesh for the density of states, spin-polarised): 4.2 min on 16 vCPUs (Intel Xeon)."]}}